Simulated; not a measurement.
{"what": "One Ar atom of 25 eV hits bare monoclinic HfO₂(-111), along the normal, as an ion from a plasma would", "aimed_at": "a point 0.1 Å from the highest Hf atom", "series": "Other records change one of the energy, the projectile, the angle, the aim and the surface.", "method": "Born–Oppenheimer dynamics on r²SCAN forces from plane-wave PAW DFT in VASP, at a cutoff of 400 eV, with the PAW files O_GW_new, Hf_sv_GW and Ar_GW, the Γ point, Gaussian smearing of 0.08 eV and no dipole correction. Our script moved the atoms by velocity Verlet, with a varying time step. The slab was relaxed in r²SCAN, to forces of 0.03 eV/Å, and starts at rest, with no thermal or zero-point motion. The Ar arrives as a neutral atom with 25 eV far from the surface, and stands for an ion that has been neutralised on its way in. The atoms at the slab's back are on weak springs, with friction and a mass of at least 16 daltons, so that they take up the shock as a deep solid would. Atoms over 4.6 Å to the side of the first contact have a weaker friction, which takes up what would have spread sideways, unless the projectile has touched them or they're off their sites. Spin-polarised states are tried as atoms come loose. They're also tried every 70 steps while a bond is broken. From 165 fs on, up to 32 more trials come every four steps while a recoil of B, C, N, O, S, Se, Mo or W that has been torn from its bonds has no moment, or has come back with a high spin (when a lower one is tried), and up to 20 of them every ten steps while a bond is broken and there's no spin. A torn recoil counts as loose. If a trial's state is lower, and the atom or group that gains the moment is loose, that gets the difference back as motion, having been pulled back by too high a state. Otherwise the difference is lost. Whatever comes clear of the slab is taken out of the cell, and its energy is corrected for the rest of its way by calculating it and the slab apart. The run ends 60 fs after the last atom had 1 eV or was on its way out, or at a limit of time or steps. It goes on for up to 510 fs after the hardest collision while a halogen, or a projectile heavier than He, is driven in and most of the energy is potential, since it may then rebound. This one first stopped at 165 fs, and was continued in case a displaced atom had been slow only at its turning point. If a bond has changed, an atom other than H is over 2 Å from its place, or the slab has gained or lost an atom, it's then relaxed with its back held, which is a sudden quench.", "surface": "The slab was cut from the bulk crystal, with 3 trilayers, of which the lowest is held. Its back is bare and relaxed. For this impact it was thickened by 3.2 Å of its crystal. The cell is Hf₄₈O₉₆, over 131 Å², and 12.0 Å thick. Here only 27 atoms count as its back, and the rest are free.", "known_errors": "This is one trajectory, and no yield or mean. The first collision changes smoothly with the aim and the energy, but what leaves and what damage stays can change wholly with a shift of a few tenths of an Å, as a real surface's vibrations would bring. The surface is undamaged, where one under a plasma is soon disordered. The electrons stay in their ground state, so an ion's neutralisation energy and any heating of the electrons are left out. Along the part of its path that lies no more than 1 Å outside the slab, Lindhard and Scharff's formula puts the projectile's loss to them at 0.3 eV (1% of its energy), which is only a rough guide for so slow an atom, and ignores the slab's gap, which should lessen it. The usual cells' sizes and frictions were tested with the learned potential NEP89 and a ZBL repulsion, on 780 impacts of Ar at 25 to 75 eV on 13 surfaces, against cells of about 800 to 1,500 atoms, which for the amorphous ones were wider but no deeper. The projectile's fate was the same in 97%, and the energy that it kept differed by a mean 0.4% of the impact's. Where either cell lost an atom off its top, both lost as many in about 70%. The counts of broken bonds differed by 28% of their mean. This sort of impact hasn't been checked against measurements.", "doubts": ["Some of these results are doubtful; see the notes after them."], "depths": "Depths count down from the host's top, which is the highest atom of its own elements in the slab at rest, outside any loose molecule, and are negative above that. Bonds are judged by distance.", "first_atoms_near_the_line_of_flight_in_r²SCAN": [{"atom": "O", "depth_Å": 0.0, "off_the_line_by_Å": 1.69, "bonded_to": "2 Hf", "its_shortest_bond_Å": 1.97, "Bader_charge_e": -1.19}, {"atom": "Hf", "depth_Å": 0.9, "off_the_line_by_Å": 0.1, "bonded_to": "6 O", "its_shortest_bond_Å": 1.97, "Bader_charge_e": 2.62}, {"atom": "O", "depth_Å": 2.5, "off_the_line_by_Å": 1.15, "bonded_to": "3 Hf", "its_shortest_bond_Å": 2.0, "Bader_charge_e": -1.28}, {"atom": "O", "depth_Å": 2.18, "off_the_line_by_Å": 1.94, "bonded_to": "4 Hf", "its_shortest_bond_Å": 2.11, "Bader_charge_e": -1.36}], "outcome_in_r²SCAN": "The Ar is reflected, and keeps 11.40 eV (45.6% of its energy). Nothing else leaves within 543 fs. No bond is left broken or new.", "the_trajectory_in_r²SCAN": {"fs": 543, "steps": 205, "the_projectile's_greatest_depth_Å": -0.6, "its_closest_approaches_Å": {"Hf": 1.57, "O": 2.03}, "what_came_clear": [{"what": "Ar", "through": "the top", "clear_after_fs": 66, "kinetic_energy_far_away_eV": 11.4, "degrees_from_the_normal": 12, "turned_by_degrees": 168, "cost_of_the_rest_of_its_way_when_taken_out_eV": 0.03}], "greatest_kinetic_energy_of_one_of_the_slab's_atoms_eV": {"O": {"in_the_trajectory": 1.48, "from_a_head-on_collision_of_two_free_atoms": 20.42}, "Hf": {"in_the_trajectory": 11.03, "from_a_head-on_collision_of_two_free_atoms": 14.94}}, "where_the_energy_is_at_the_end_eV": {"the_motion_of_all_that_left": 11.4, "the_motion_of_all_that_stayed": 3.87, "potential_energy": 4.33, "taken_up_by_friction": 6.34, "lost_by_the_total's_error": -0.94}, "some_steps": {"columns": ["fs", "the projectile's depth, Å", "its kinetic energy, eV", "its nearest atom, Å", "the slab's kinetic energy, eV", "the potential energy, eV"], "rows": [[1.2, -3.52, 25.02, "O 3.90", 0.0, -0.02], [7.1, -2.87, 25.04, "O 3.33", 0.0, -0.04], [13.0, -2.22, 24.95, "O 2.79", 0.0, 0.05], [19.0, -1.57, 24.02, "O 2.33", 0.03, 0.95], [25.2, -0.93, 16.48, "Hf 1.84", 0.4, 8.05], [31.1, -0.6, 0.38, "Hf 1.57", 4.18, 20.63], [39.4, -0.95, 9.56, "Hf 2.17", 11.67, 3.87], [48.5, -1.59, 11.24, "O 2.74", 10.33, 3.63], [57.3, -2.22, 11.44, "O 3.19", 8.68, 5.09], [66.1, -2.86, 11.44, "O 3.85", 8.1, 5.67], [108.0, null, null, null, 4.2, 9.61], [528.0, null, null, null, 4.28, 4.12]]}}, "the_hardest_collision": {"about": "The step with the greatest force on the projectile, before anything had left. Its potential energy counts from the slab at rest and the projectile far away, and is a single point in each method on r²SCAN's structures.", "fs": 31.1, "depth_Å": -0.6, "nearest_atom": "Hf", "distance_Å": 1.57, "r²SCAN_force_eV_per_Å": 73.2, "the_projectile's_kinetic_energy_eV": 0.38, "potential_energy_eV": {"r²SCAN": 20.63, "r²SCAN+rVV10": 20.46, "PBEsol": 19.88, "RPBE": 21.46}, "the_methods'_spread": "1.58 eV, which is 6% of the impact's energy"}, "tests": [{"test": "The whole impact again in PBEsol, on the slab relaxed in that at the same lattice", "note": "This one first stopped at 165 fs, and was continued in case a displaced atom had been slow only at its turning point.", "outcome": "The Ar is reflected, and keeps 11.28 eV (45.1% of its energy). Nothing else leaves within 543 fs. No bond is left broken or new.", "the_projectile's_greatest_depth_Å": -0.6, "the_fastest_recoil_eV": 11.22}, {"test": "The whole impact again in RPBE, on the slab relaxed in that at the same lattice", "note": "This one first stopped at 169 fs, and was continued in case a displaced atom had been slow only at its turning point.", "outcome": "The Ar is reflected, and keeps 11.60 eV (46.4% of its energy). Nothing else leaves within 541 fs. No bond is left broken or new.", "the_projectile's_greatest_depth_Å": -0.59, "the_fastest_recoil_eV": 10.78}], "starting_structure": {"about": "36 atoms at and beneath the first contact, relaxed in r²SCAN. All places are in Cartesian Å, with x and y from the aim, and z from the host's top. The line of flight crosses x = y = 0 at z = -0.90.", "cell": [[11.87, 0.0, 0.0], [-4.945, 11.033, 0.0], [0.0, 0.0, 26.0]], "r²SCAN_gap_on_these_k-points_eV": 4.42, "atoms": ["O 1.43 -0.90 0.00", "O -4.18 2.77 0.00", "O -1.24 1.86 -0.44", "O 4.37 -1.82 -0.44", "O -1.31 -1.90 -0.56", "O 4.96 1.78 -0.56", "O -0.65 5.46 -0.56", "Hf -0.09 -0.03 -0.90", "O 1.19 1.65 -0.96", "O -5.07 -2.03 -0.96", "O 1.32 -3.39 -1.17", "O -4.29 0.29 -1.17", "O 1.98 3.97 -1.17", "Hf -0.04 3.39 -1.18", "Hf -0.70 -3.96 -1.18", "Hf 2.52 -1.72 -1.43", "Hf -3.09 1.96 -1.43", "Hf -3.16 -1.50 -1.48", "Hf 3.10 2.18 -1.48", "O 3.52 0.17 -1.97", "O -2.08 3.85 -1.97", "O -2.74 -3.51 -1.97", "O -1.94 0.07 -2.18", "O 0.83 -0.79 -2.50", "O 0.01 3.03 -3.14", "O -0.65 -4.32 -3.14", "O 2.71 2.11 -3.54", "O -3.55 -1.57 -3.54", "O 2.85 -1.68 -3.76", "O -2.75 2.00 -3.76", "Hf 3.87 0.24 -4.08", "O -1.13 -1.82 -4.22", "Hf -2.24 0.02 -4.30", "Hf 0.82 -1.23 -4.49", "O -0.31 0.59 -4.62", "Hf 0.96 2.17 -4.77"]}, "notes_on_the_results": {"doubts": ["The total energy rose by up to 0.94 eV (4% of the impact's energy)."]}, "run_times": ["r²SCAN relaxation in VASP (144 atoms): 2,528 s on 32 vCPUs (Intel Xeon).", "single points of a free atom or molecule in VASP, in several spin states (r²SCAN) (1 atoms): 32 s on 16 vCPUs (AMD EPYC).", "a leg of a r²SCAN trajectory in VASP, 4 runs (145 atoms): 3,082 to 7,350 s each on 32 vCPUs (AMD EPYC).", "r²SCAN relaxation in VASP, after an impact (144 atoms): 4,104 s on 32 vCPUs (AMD EPYC).", "single points in VASP (r²SCAN, r²SCAN+rVV10, PBEsol, RPBE), 2 runs (144 to 145 atoms): 624 to 798 s each on 32 vCPUs (Intel Xeon).", "single points of a free atom or molecule in VASP, in several spin states (r²SCAN, r²SCAN+rVV10, PBEsol, RPBE) (1 atoms): 54 s on 16 vCPUs (AMD EPYC).", "r²SCAN single point in VASP, with Bader's charges by critic2 (144 atoms): 340 s on 32 vCPUs (Intel Xeon).", "PBEsol relaxation in VASP (144 atoms): 1,240 s on 32 vCPUs (AMD EPYC).", "single points of a free atom or molecule in VASP, in several spin states (PBEsol) (1 atoms): 13 s on 16 vCPUs (AMD EPYC).", "a leg of a PBEsol trajectory in VASP, 3 runs (145 atoms): 2,744 to 7,275 s each on 32 vCPUs (AMD EPYC).", "PBEsol relaxation in VASP, after an impact (144 atoms): 1,580 s on 32 vCPUs (Intel Xeon).", "RPBE relaxation in VASP (144 atoms): 2,009 s on 32 vCPUs (AMD EPYC).", "single points of a free atom or molecule in VASP, in several spin states (RPBE) (1 atoms): 24 s on 16 vCPUs (AMD EPYC).", "a leg of a RPBE trajectory in VASP, 2 runs (145 atoms): 3,486 to 6,168 s each on 32 vCPUs (AMD EPYC).", "RPBE relaxation in VASP, after an impact (144 atoms): 1,494 s on 32 vCPUs (AMD EPYC)."]}